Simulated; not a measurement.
{"property": "nucleation of a metal on a surface: a small cluster, flat against heaped", "metal": "Au", "atoms": 5, "substrate": "monolayer 1T-SnS₂", "series": ["Au clusters on monolayer 1T-SnS₂, by the number of atoms", "Clusters of 5 atoms on monolayer 1T-SnS₂, by the metal", "Clusters of 5 Au atoms, by the substrate"], "slab": "It's one free-standing layer. Its cell has 48 atoms.", "method": "Plane-wave PAW DFT, with a dipole correction, a 2×2 k-mesh and 0.03 eV of Gaussian smearing, from which the energies are extrapolated to none. r²SCAN+rVV10 (cutoff 450 eV) chose the structures. PBEsol (420 eV) and rev-vdW-DF2 (420 eV) relaxed those again wherever they give a value, with no wider search. Each of these has its own lattice constant. In the DFT code each final energy had a search for lower electronic states with collinear spins, which doesn't try every magnetic order. There is no spin–orbit, zero-point or thermal term, and no vibrations were calculated. The free atom is in each method's lowest state, which needn't be the real atom's.", "search": "The learned potentials PET-MAD-S v1.6.0 and PET-OMat-S v1.0.0 (with D3) and a third one relaxed 486 random, grown and altered starts, and any that split or came within 4.3 Å of its periodic image was dropped. r²SCAN+rVV10 at 450 eV on a 1×1 k-mesh shifted off Γ began to relax 14 of their low structures, and went on with 5, of which 3 had the full settings. A potential also chose some of the relaxations' steps, but every structure here ends on DFT's own forces (at most 0.06 eV/Å, or 0.08 in the other relaxed methods).", "definitions": "A cluster is heaped if an atom sits on top of others, or stands over 1.2 Å above one and clearly further from the slab, so an upright one counts. Any other is called flat, and can be tilted, puckered or even three-dimensional. Either may be a saddle. One under which a bond of the slab has parted counts apart, as reacted. Reactions, alloying and defects weren't searched for. But for their difference, the energies are of the lower of flat and heaped, and a positive binding is a gain.", "known_errors": "This method missed our own marks against measurements. In r²SCAN+rVV10, dimers' binding on metals had a median error of 47% (0.09 eV; always guessing the measured median gives 34%), too strong in 6 of 14, with the right sign in 10 of 11 changes over 0.1 eV. Lone atoms' binding, nearly all on metals, had a median error of 26% (0.53 eV; always guessing the measured median gives 15%), too strong in 21 of 26, with the right sign in 48 of 62 changes over 0.1 eV. Whether the flat cluster of six is the lower gave the observed wetting in 50 of 59 pairs, and wrongly said 'wets' in 9 and 'does not wet' in 0, while guessing that metals alone are wetted gets 50. No nitride, silica or passivated face was among these. A search of twice the effort from another seed, on 25 random pairs of this sort, ended over 0.1 eV lower for 8 of 129 structures and as much higher for 1 (by at most 1.2 eV, or 11% of that one's binding against free atoms). It found 6 forms that the first hadn't, and missed 3. With a denser mesh (and a metal one layer thicker) or a wider sheet, the binding per atom of 12 clusters of four against free atoms moved by at most 0.09 eV (2%). Heaped less flat moved by at most 0.11 eV (10% of its mean size), but for one case whose new search missed the lowest heap, by 2.0 eV.", "doubts": ["Some of these results are doubtful; see the notes after them."], "note": "Its flat form's atoms differ in height by 1.1 Å, so that form isn't a level layer.", "energies_eV": {"heaped less flat, for the whole cluster (positive if flat is lower)": {"r²SCAN+rVV10": -0.49, "PBEsol": -0.41, "rev-vdW-DF2": -0.46}, "binding per atom, against lone adatoms": {"r²SCAN+rVV10": 0.99, "PBEsol": 0.72, "rev-vdW-DF2": 0.75}, "binding of the last atom, against a lone adatom": {"r²SCAN+rVV10": 1.63, "PBEsol": 1.38, "rev-vdW-DF2": 1.33}, "energy per atom over the bulk metal": {"r²SCAN+rVV10": 1.29, "PBEsol": 1.14, "rev-vdW-DF2": 1.03}, "binding per atom, against free atoms": {"r²SCAN+rVV10": 2.52, "PBEsol": 2.6, "rev-vdW-DF2": 2.34}, "binding against two clusters, of 3 and 2 atoms": {"r²SCAN+rVV10": 1.54, "PBEsol": 1.24, "rev-vdW-DF2": 1.23}}, "agreement_on_the_sign": {"heaped less flat, for the whole cluster (positive if flat is lower)": "all 3 methods agree", "binding per atom, against lone adatoms": "all 3 methods agree"}, "structures_in_r²SCAN+rVV10": {"surface_cell_ang": [[14.62, 0.0], [7.31, 12.66]], "flat": {"shape": "three-dimensional", "raised_atoms": 0, "distances_between_neighbours_ang": [2.64, 2.64, 2.64, 2.64, 2.71, 2.71, 2.8], "each_atom's_nearest_in_the_slab_ang": ["S 2.33", "S 2.33", "S 3.21", "S 2.48", "S 2.48"], "heights_over_the_clean_slab's_highest_atom_but_H_ang": [2.0, 2.0, 3.11, 2.17, 2.17], "largest_move_of_a_slab_atom_but_H_ang": 0.1, "bader_charge_e": 0.27, "atoms'_Hirshfeld_moments_muB": [0.0, 0.0, 0.0, 0.0, 0.0], "moment_of_the_cell_muB": 0.0, "work_function_eV": 5.08, "binding_within_the_cluster_lifted_off_and_frozen_eV": 9.08, "binding_of_that_frozen_cluster_to_the_slab_eV": 3.06, "distance_to_its_periodic_image_ang": 9.7, "atoms_from_its_middle_ang": ["Au 0.49 1.90 -0.29", "Au 1.89 -0.53 -0.29", "Au -0.58 -0.33 0.82", "Au 0.32 -2.63 -0.12", "Au -2.12 1.59 -0.12"], "nearest_slab_atoms_ang": ["S 3.07 -0.34 -2.29", "S 1.24 2.83 -2.29", "S -2.49 2.79 -2.26", "S 1.17 -3.55 -2.26", "S -0.64 -0.37 -2.39"]}, "heaped": {"shape": "planar", "raised_atoms": 2, "distances_between_neighbours_ang": [2.62, 2.62, 2.62, 2.62, 2.71, 2.71, 2.86], "each_atom's_nearest_in_the_slab_ang": ["S 4.71", "S 4.71", "S 2.29", "S 2.32", "S 2.32"], "heights_over_the_clean_slab's_highest_atom_but_H_ang": [4.29, 4.29, 2.15, 2.06, 2.06], "largest_move_of_a_slab_atom_but_H_ang": 0.1, "bader_charge_e": 0.23, "atoms'_Hirshfeld_moments_muB": [0.0, 0.0, 0.0, 0.0, 0.0], "moment_of_the_cell_muB": 0.0, "work_function_eV": 4.81, "binding_within_the_cluster_lifted_off_and_frozen_eV": 9.2, "binding_of_that_frozen_cluster_to_the_slab_eV": 3.42, "distance_to_its_periodic_image_ang": 9.2, "atoms_from_its_middle_ang": ["Au -0.99 1.08 1.32", "Au 0.45 -1.40 1.32", "Au 0.18 0.10 -0.82", "Au -1.17 2.45 -0.91", "Au 1.53 -2.24 -0.91"], "nearest_slab_atoms_ang": ["S 0.56 0.33 -3.06", "S 2.36 -2.88 -2.97", "S -1.31 3.49 -2.97"]}}, "lone_adatom": {"binding_against_the_free_atom_eV": {"r²SCAN+rVV10": 1.53, "PBEsol": 1.88, "rev-vdW-DF2": 1.59}, "in_r²SCAN+rVV10": {"each_atom's_nearest_in_the_slab_ang": ["S 2.51, S 2.51, S 2.51"], "heights_over_the_clean_slab's_highest_atom_but_H_ang": [1.39], "largest_move_of_a_slab_atom_but_H_ang": 0.06, "bader_charge_e": 0.22, "atoms'_Hirshfeld_moments_muB": [0.1], "moment_of_the_cell_muB": 0.5, "work_function_eV": 5.1}}, "free_atom's_unpaired_electrons": {"r²SCAN+rVV10": 1.0, "PBEsol": 1.0, "rev-vdW-DF2": 1.0, "HSE06+D3(BJ)": 1.0}, "bulk_metal_cohesive_energy_eV": {"r²SCAN+rVV10": 3.82, "PBEsol": 3.73, "rev-vdW-DF2": 3.37}, "clean_slab_in_r²SCAN+rVV10": {"band_edges_from_the_vacuum_on_a_3x3_mesh_through_Gamma_eV": [-7.12, -5.16]}, "other_runs": "Those of the lone adatom, the clean slab and the other references are in this pair's record of two atoms, and each smaller cluster's in its own.", "notes_on_the_results": {"doubts": ["With 1 Au a reacted structure lies lower in r²SCAN+rVV10, so the intact ones that the energies use are only metastable."]}, "run_times": ["relaxations with a learned potential, and not DFT, 4 runs (53 atoms): 1 to 17 s each on one shared H100.", "search for a cluster's structures on the learned potential PET-MAD-S v1.6.0 (53 atoms): 151 s on 8 vCPUs (AMD EPYC).", "search for a cluster's structures on the learned potential PET-OMat-S v1.0.0 (53 atoms): 191 s on 8 vCPUs (AMD EPYC).", "r²SCAN+rVV10 points of a first look at a cluster, in the DFT code, 9 runs (53 atoms): 72 to 270 s each on 8 vCPUs (AMD EPYC, AMD EPYC 9755, Intel Xeon).", "r²SCAN+rVV10 points of a first look at a cluster (first steps chosen on PET-MAD-S v1.6.0, corrected to them), in the DFT code, 3 runs (53 atoms): 134 to 229 s each on 8 vCPUs (AMD EPYC, AMD EPYC 9755, Intel Xeon).", "r²SCAN+rVV10 points of a first look at a cluster (first steps chosen on PET-OMat-S v1.0.0, corrected to them), in the DFT code, 2 runs (53 atoms): 111 to 179 s each on 8 vCPUs (AMD EPYC 9755).", "r²SCAN+rVV10 points that relax a cluster (first steps chosen on PET-OMat-S v1.0.0, corrected to them), in the DFT code (53 atoms): 52 s on 8 vCPUs (Intel Xeon).", "r²SCAN+rVV10 points that relax a cluster, in the DFT code, 3 runs (53 atoms): 24 to 126 s each on 8 vCPUs (AMD EPYC, Intel Xeon).", "r²SCAN+rVV10 points that relax a cluster, with the search for lower states (first steps chosen on PET-OMat-S v1.0.0, corrected to them), in the DFT code (53 atoms): 215 s on 16 vCPUs (AMD EPYC).", "r²SCAN+rVV10 points that relax a cluster, with the search for lower states, in the DFT code (53 atoms): 202 s on 16 vCPUs (AMD EPYC).", "r²SCAN+rVV10 points that relax a cluster, with the search for lower states (first steps chosen on PET-MAD-S v1.6.0, corrected to them), in the DFT code (53 atoms): 205 s on 16 vCPUs (AMD EPYC).", "PBEsol points that relax a cluster, with the search for lower states (first steps chosen on PET-OMat-S v1.0.0, corrected to them), in the DFT code (53 atoms): 159 s on 16 vCPUs (Intel Xeon).", "rev-vdW-DF2 points that relax a cluster, with the search for lower states (first steps chosen on PET-OMat-S v1.0.0, corrected to them), in the DFT code (53 atoms): 158 s on 16 vCPUs (AMD EPYC).", "r²SCAN+rVV10 single points of a cluster lifted off its slab, with the search for lower states, in the DFT code, 2 runs (5 atoms): 75 to 218 s each on 8 vCPUs (AMD EPYC, Intel Xeon).", "PBEsol points that relax a cluster, with the search for lower states, in the DFT code (53 atoms): 95 s on 16 vCPUs (AMD EPYC).", "rev-vdW-DF2 points that relax a cluster, with the search for lower states, in the DFT code (53 atoms): 150 s on 16 vCPUs (AMD EPYC)."]}